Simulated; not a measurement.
{"formula": "NaLu(SO4)2", "space_group": "P2_1/m", "property": "effective masses", "method": {"name": "r²SCAN without spin–orbit coupling or phonons, as the bare bands' conductivity masses, averaged over each edge's carriers at 300 K", "program": "The DFT code and BoltzTraP2 26.3.1", "known_error": "We have no test on bands as narrow as its holes', whose masses depend strongly on the functional, and whose real carriers often hop as small polarons, while in our tests the electrons' masses of 12 semiconductors were 8% off HSE06's."}, "notes": ["A carrier's mass is the harmonic mean over directions.", "The distance to the next band is the least at one k-point, among the states within 0.1 eV of the edge.", "r²SCAN puts lutetium's filled 4f level too high, so it may form the valence top here or mix into it, where a real crystal's doesn't.", "Values are capped at 50 mₑ. A heavier mass is only rough, and the interpolation's noise can make it far too light.", "Coordinates of k are in the reciprocal axes of the conventional cell.", "The remaining notes are on the crystal's structure and ground state.", "The gap in r²SCAN is typically 20 to 30% too narrow, by our tests."], "structure": {"cell": {"a": 4.637, "b": 6.8, "c": 9.552, "beta": 97.32}, "sites": [["Na", "2e", 0.1222, 0.25, 0.3511], ["Lu", "2e", 0.1451, 0.25, 0.8216], ["S", "2e", 0.6383, 0.25, 0.072], ["S", "2e", 0.6598, 0.25, 0.5941], ["O", "2e", 0.3173, 0.25, 0.06], ["O", "2e", 0.3542, 0.25, 0.6256], ["O", "2e", 0.6617, 0.25, 0.4426], ["O", "2e", 0.709, 0.25, 0.9232], ["O", "4f", 0.1831, 0.5784, 0.3349], ["O", "4f", 0.2395, 0.5749, 0.8523]], "relaxed_in": "r²SCAN", "starting_structure": "a guess, made by putting other elements into another crystal's structure, and relaxing or resizing it with learned potentials"}, "values": {"electron_mass_mₑ": 2.0, "electron_masses_by_direction_mₑ": {"along b": 0.98, "along a": 2.7, "normal to the ab plane": 9.2}, "electron_density_of_states_mass_mₑ": 4.0, "effective_density_of_conduction_states_at_300_K_per_cm3": 2e+20, "conduction_bottom_at": "Γ", "distance_to_the_next_conduction_band_eV": 0.0, "hole_mass_mₑ": 5.1, "hole_masses_by_direction_mₑ": {"along a": 1.8, "normal to the ab plane": 37, "along b": "over 50"}, "hole_density_of_states_mass_mₑ": 12, "effective_density_of_valence_states_at_300_K_per_cm3": 9.8e+20, "valence_top_at": "zone-boundary point k = (0.5, 0, 0)", "distance_to_the_next_valence_band_eV": 0.0}, "ground_state": {"method": "r²SCAN", "program": "dft", "energy_above_hull_meV_per_atom": 0, "magnetic_order": "none"}, "notes_on_the_results": {"notes": ["Holes, whose edge lies at the zone-boundary point k = (0.5, 0, 0): 1.79 mₑ along a, 37.3 normal to the ab plane and 180 along b, with a harmonic mean of 5.08. Their density-of-states mass, with all bands and valleys, is 11.5 mₑ. At the edge's own wavevector, the next band lies 0.01 eV lower. Among the states within 0.1 eV of the edge, that vertical distance falls to zero."]}, "run_times": {"this_property": ["r²SCAN single point with band energies, 6 runs (24 atoms, 30 k-points): from 12 s (bands at 57 k-points) to 26 s (bands at 320 k-points) on 16 vCPUs, summing to 2.0 min.", "BoltzTraP2, band interpolation and Boltzmann transport (24 atoms, 9 bands, 715 irreducible k-points): 32 s on 4 vCPUs (AMD EPYC).", "Together these used 34 vCPU-minutes."]}}